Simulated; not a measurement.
{"material": "P6₃/mmc Tc(10-11) on Pnma GdScO₃(110)", "family": "metals on semiconductors and insulators", "design": {"substrate": "GdScO3", "film": "Tc", "fit": 1}, "method": "One abrupt interface between two stoichiometric slabs in vacuum, at 0 K, with the film strained to the substrate. Indices are on the axes of each space group's standard setting. Each crystal was relaxed beforehand in r²SCAN+rVV10 in VASP. The learned potential PET-MAD ranked its faces and endings, and with D3 chose the arrangement, and but for magnetic metals and some other magnets set the film's thinning and inner displacements and each slab's far face, which DFT holds as they are. r²SCAN+rVV10 in our DFT code (PAW, 480 eV, dipole correction) relaxed up to 6 Å on each side of the interface, and the same atoms of each slab alone, for up to three pairs of endings. The values are those of the pair with the highest work of separation less the cost of its two cuts, which is the potential's less what the bare slabs gain in DFT. Band edges are those of the unstrained bulk crystals in HSE06, plus any spin–orbit shift from r²SCAN in VASP, lined up by the atoms' potentials in each slab's middle, and followed to the interface along any field there.", "check_against_measurements": {"summary": "The barriers were compared with published measurements on 249 pairs, whatever face was measured and with a pair's two barriers related by its measured gap, and were 0.45 eV off for electrons and 0.53 for holes (root mean square), with the largest misses on wide gaps. Their differences between two substrates under one metal beat predicting none, though for electrons only narrowly without the gaps of over 5 eV, but those between two metals on one substrate didn't: they were 0.44 eV off against 0.38, though 70% of those measured at 0.2 eV or more had the right sign. The works were compared with those of 62 pairs, mostly from liquid drops on ceramics or glass and then raised by 28% (the median by which the solid metals' calculated surface energies exceed their liquids' measured surface tensions), and were 0.76 J/m² too high on average, most of all on nitrides, SiC and diamond, and their differences were worse than predicting none (1.04 against 0.54 J/m²). The dipole is unchecked. Where two metals' barriers were calculated to differ by 0.65 eV or more, the measured difference was typically a third of that, so a ranking of metals is the calculation's, and may not hold in real contacts. The 25 electron barriers that were calculated at 0.6 eV or less, with 1.5 eV or more for holes, were 0.5 eV too low on average. About a fifth of the library was added after this comparison: most of its magnets, ordered alloys and semimetals, every crystal of over 24 atoms, and those with Pr, Nd or a noble gas. Eleven electron barriers with those metals, seven of them Cr's, were then 0.77 eV off, or 0.43 without Cr on BN, which was 2.2 eV too low. Three more were stopped unfinished.", "properties": {"electron barrier": {"bar": "missed, with an error in a change of substrate of 0.63 eV, against a bar of 0.40 and 1.31 for predicting no change", "least_change_taken_as_resolved": "0.65 eV"}, "hole barrier": {"bar": "missed, with an error in a change of substrate of 0.80 eV, against a bar of 0.40 and 1.71 for predicting no change", "least_change_taken_as_resolved": "0.8 eV"}}, "failed": {"a barrier's change between two metals on one substrate": "an error of 0.44 eV, against a bar of 0.40 and 0.38 for predicting no change", "work of separation": "an error in a change of 1.04 J/m², against a bar of 0.45 and 0.54 for predicting no change"}}, "known_limit": "Against measurements of liquid metals on crystals with a gap, this method's works of separation did worse than predicting no change. They are those of ideal, clean faces, and can be many times the measured ones, above all on diamond, SiC and nitrides. Where our DFT code holds a lanthanide's 4f shell in the core, it uses pslibrary's PAW files with an added f projector. That projector was set by agreement with VASP, so a repeat in VASP isn't wholly independent.", "warnings": ["The 4f electrons of Gd are held in the core, as for a trivalent atom, by pslibrary's PAW files with an added f projector that was set by agreement with VASP.", "Nothing tests how far the two crystals would react in time, or whether this interface could be grown. Other faces, endings or oxygen contents can give very different values."], "caution": "Some of these results are doubtful; see the notes after them.", "substrate": {"formula": "GdScO3", "space_group": "Pnma", "lattice_lengths_A": [5.74, 7.91, 5.451], "face": "(110)", "cells_in_the_ending": 1, "outer_planes_before_relaxing": "Gd, O₂ at 0.4 Å, O at 0.9 Å, Sc₂ at 1.5 Å (the cut goes through a plane of GdO₄, and leaves it partly filled, with O₂)", "on_the_relaxed_bare_face": "each element's outermost atom lies at a depth of 0.0 Å for Gd, 0.1 Å for O and 1.2 Å for Sc", "hse06_gap_eV": 6.28, "r2scan_rvv10_gap_without_spin_orbit_coupling_eV": 5.03, "spin_orbit_coupling_included": true, "bare_ionisation_energy_eV": 5.73, "bare_electron_affinity_eV": -0.55}, "film": {"formula": "Tc", "space_group": "P6_3/mmc", "lattice_lengths_A": [2.733, 2.733, 4.377], "face": "(10-11)", "cells_in_the_ending": 1, "outer_planes_before_relaxing": "Tc, Tc at 0.3 Å, Tc at 2.1 Å, Tc at 2.4 Å", "note": "The lattice lengths are the unstrained crystal's, and the bare levels the strained film's.", "bare_work_function_eV": 4.9}, "fit": "4 cells of Tc(10-11) on 1 of GdScO₃(110), with [1-210] along [001], in 53.3 Å² and 128 atoms; the film is strained by −0.3% and −1.8% in the plane and +1.2% along its normal", "values": {"electron_barrier_eV": 2.75, "hole_barrier_eV": 3.53, "work_of_separation_J_per_m2": 1.89, "shortest_distance_across_A": 2.07, "interface_dipole_eV": 2.7}, "standard_errors": {}, "definitions": {"electron_barrier_eV": "The substrate's conduction edge less the Fermi level.", "hole_barrier_eV": "The Fermi level less the substrate's valence edge.", "work_of_separation_J_per_m2": "The energy to part the interface into two relaxed slabs, with the film still strained.", "shortest_distance_across_A": "The shortest distance between an atom of the substrate and one of the film.", "interface_dipole_eV": "How far joining raises the film's levels against the substrate's, from where a common vacuum level puts them."}, "search": ["the learned potential PET-MAD, with D3's dispersion, relaxed 32 placings of 2 pairs of endings, and has a work of separation of 2.10 J/m² for this one", "GdScO₃ ends, before relaxing and in one cell of its face, in Gd, O₂ at 0.4 Å, O at 0.9 Å, Sc₂ at 1.5 Å (the cut goes through a plane of GdO₄, and leaves it partly filled, with O₂)", "Tc ends, before relaxing and in one cell of its face, in Tc, Tc at 0.3 Å, Tc at 2.1 Å, Tc at 2.4 Å", "the potential has no spin, and was given Y in place of Gd"], "other_endings": ["in the same DFT with GdScO₃ ending in O₂, GdO at 0.7 Å, Sc₂ at 1.4 Å, GdO at 2.1 Å (the cut goes through a plane of GdO₃, and leaves it partly filled, with O₂), which ranks 0.06 J/m² behind: electron barrier 2.33 eV, hole barrier 3.96 eV, dipole +1.43 eV and work of separation 1.93 J/m², with a bare ionisation energy of 7.43 eV for GdScO₃ and Tc–O nearest across (its joined cell's furthest atom, of O, moved 0.87 Å)"], "bonding": "shortest distance across 2.07 Å (Tc–O, the film's atom first); contacts within 1.17 times their covalent radii and 0.7 Å of both atoms' shortest: Tc–O 9.4 per nm² at 2.07–2.31 Å, Tc–Gd 1.9 per nm² at 2.71 Å, Tc–Sc 5.6 per nm² at 3.11–3.51 Å", "structure": {"cell_A": [[5.451, 0.0, 0.0], [0.0, 9.773, 0.0], [0.0, 0.0, 44.8]], "symbols": "Gd O O O Sc Sc O Gd O O O O Gd O Sc Sc O Gd O O O O Gd O Sc Sc O Gd O O O O Gd O Sc Sc O Gd O O O O Gd O Sc Sc O Gd O O O O Gd O Sc Sc O Gd O O O O Gd O Sc Sc O Gd O O O O Gd O Sc Sc O O O Gd Tc Tc Tc Tc Tc Tc Tc Tc Tc Tc Tc Tc Tc Tc Tc Tc Tc Tc Tc Tc Tc Tc Tc Tc Tc Tc Tc Tc Tc Tc Tc Tc Tc Tc Tc Tc Tc Tc Tc Tc Tc Tc Tc Tc Tc Tc Tc Tc", "substrate_atoms": 80, "positions_from_the_learned_potential_A": [[5.38, 0.52, 7.1], [0.87, 8.33, 7.18], [3.3, 0.3, 7.27], [4.71, 2.64, 7.59], [2.9, 2.1, 8.26], [0.08, 6.92, 8.29], [1.11, 0.94, 8.84], [2.5, 8.82, 8.96], [2.06, 3.77, 9.04], [4.59, 5.44, 9.35], [1.66, 6.76, 9.42], [4.68, 8.32, 9.48], [0.0, 3.38, 9.56], [3.76, 1.38, 9.92], [5.45, 0.32, 10.55], [2.78, 5.21, 10.33], [1.65, 9.02, 11.05], [0.11, 6.95, 11.35], [0.7, 2.11, 11.37], [3.78, 3.77, 11.55], [1.11, 4.98, 11.66], [3.43, 6.64, 11.85], [2.82, 1.78, 11.93], [4.39, 9.53, 12.2], [2.73, 8.43, 12.74], [0.0, 3.54, 12.74], [1.04, 7.36, 13.34], [2.63, 5.35, 13.61], [2.05, 0.43, 13.66], [4.41, 2.1, 13.86], [1.68, 3.3, 13.94], [4.77, 4.97, 14.14], [5.35, 0.05, 14.19], [3.77, 7.81, 14.46], [0.0, 6.74, 15.06], [2.73, 1.86, 15.06], [1.68, 5.67, 15.66], [0.1, 3.67, 15.93], [0.68, 8.52, 15.98], [3.77, 0.41, 16.18], [1.04, 1.62, 16.26], [3.41, 3.28, 16.47], [2.83, 8.13, 16.51], [4.41, 6.13, 16.78], [2.73, 5.06, 17.38], [0.0, 0.17, 17.38], [1.04, 3.99, 17.99], [2.63, 1.98, 18.26], [2.05, 6.83, 18.3], [4.41, 8.5, 18.51], [1.68, 9.7, 18.59], [4.77, 1.6, 18.79], [5.35, 6.45, 18.84], [3.77, 4.44, 19.11], [0.0, 3.37, 19.71], [2.73, 8.26, 19.71], [1.64, 2.25, 20.29], [0.13, 0.27, 20.55], [0.72, 5.15, 20.64], [3.84, 6.82, 20.8], [1.08, 8.06, 20.96], [3.44, 9.69, 21.04], [2.87, 4.86, 21.15], [4.36, 2.83, 21.38], [2.76, 1.67, 21.85], [0.04, 6.55, 22.14], [1.13, 0.66, 22.67], [2.66, 8.39, 22.8], [2.07, 3.35, 23.23], [4.36, 5.05, 23.03], [1.88, 6.29, 23.06], [4.73, 8.0, 23.4], [5.28, 3.03, 23.4], [3.96, 1.04, 23.47], [5.43, 9.61, 24.31], [2.8, 5.03, 24.33], [1.91, 9.06, 24.79], [0.41, 1.79, 25.31], [3.97, 3.52, 25.27], [2.55, 1.63, 24.98], [3.02, 0.32, 37.7], [1.67, 7.84, 37.43], [3.02, 6.38, 35.65], [3.03, 9.01, 35.4], [1.66, 7.49, 33.58], [1.66, 0.33, 33.22], [3.02, 8.57, 31.5], [1.66, 6.31, 31.11], [1.6, 9.65, 29.32], [2.99, 7.45, 29.02], [1.56, 5.96, 27.2], [1.78, 8.43, 26.7], [4.38, 5.21, 37.7], [3.03, 2.96, 37.43], [4.39, 1.49, 35.65], [4.39, 4.12, 35.4], [3.03, 2.61, 33.58], [3.02, 5.22, 33.22], [4.38, 3.71, 31.45], [3.01, 1.45, 31.1], [3.02, 4.84, 29.34], [4.43, 2.56, 29.0], [3.05, 0.93, 27.59], [2.91, 3.76, 27.07], [0.29, 0.32, 37.7], [4.39, 7.84, 37.43], [0.3, 6.38, 35.65], [0.3, 9.01, 35.4], [4.39, 7.49, 33.58], [4.39, 0.33, 33.22], [0.31, 8.58, 31.51], [4.4, 6.33, 31.11], [4.44, 9.65, 29.45], [0.32, 7.43, 29.04], [4.39, 5.99, 27.3], [4.43, 8.58, 27.08], [1.66, 5.21, 37.7], [0.31, 2.96, 37.43], [1.66, 1.49, 35.65], [1.66, 4.12, 35.4], [0.3, 2.61, 33.58], [0.3, 5.22, 33.22], [1.65, 3.71, 31.46], [0.3, 1.45, 31.15], [0.28, 4.8, 29.24], [1.62, 2.6, 29.01], [0.3, 1.05, 27.27], [0.17, 3.59, 26.66]], "relaxed_positions_A": [[5.38, 0.52, 7.1], [0.87, 8.33, 7.18], [3.3, 0.3, 7.27], [4.71, 2.64, 7.59], [2.9, 2.1, 8.26], [0.08, 6.92, 8.29], [1.11, 0.94, 8.84], [2.5, 8.82, 8.96], [2.06, 3.77, 9.04], [4.59, 5.44, 9.35], [1.66, 6.76, 9.42], [4.68, 8.32, 9.48], [0.0, 3.38, 9.56], [3.76, 1.38, 9.92], [5.45, 0.32, 10.55], [2.78, 5.21, 10.33], [1.65, 9.02, 11.05], [0.11, 6.95, 11.35], [0.7, 2.11, 11.37], [3.78, 3.77, 11.55], [1.11, 4.98, 11.66], [3.43, 6.64, 11.85], [2.82, 1.78, 11.93], [4.39, 9.53, 12.2], [2.73, 8.43, 12.74], [0.0, 3.54, 12.74], [1.04, 7.36, 13.34], [2.63, 5.35, 13.61], [2.05, 0.43, 13.66], [4.41, 2.1, 13.86], [1.68, 3.3, 13.94], [4.77, 4.97, 14.14], [5.35, 0.05, 14.19], [3.77, 7.81, 14.46], [0.0, 6.74, 15.06], [2.73, 1.86, 15.06], [1.68, 5.67, 15.66], [0.1, 3.67, 15.93], [0.68, 8.52, 15.98], [3.77, 0.41, 16.18], [1.04, 1.62, 16.26], [3.41, 3.28, 16.47], [2.83, 8.13, 16.51], [4.41, 6.13, 16.78], [2.73, 5.06, 17.38], [0.0, 0.17, 17.38], [1.04, 3.99, 17.99], [2.63, 1.98, 18.26], [2.05, 6.83, 18.3], [4.41, 8.5, 18.51], [1.68, 9.7, 18.59], [4.77, 1.6, 18.79], [5.35, 6.45, 18.84], [3.77, 4.44, 19.11], [0.0, 3.37, 19.71], [2.73, 8.26, 19.71], [1.64, 2.28, 20.32], [0.12, 0.27, 20.6], [0.69, 5.12, 20.66], [3.84, 6.84, 20.81], [1.08, 8.03, 20.94], [3.39, 9.71, 21.02], [2.86, 4.84, 21.19], [4.37, 2.81, 21.38], [2.76, 1.68, 21.9], [0.05, 6.55, 22.15], [1.14, 0.68, 22.72], [2.67, 8.39, 22.84], [2.12, 3.35, 23.26], [4.39, 5.06, 23.06], [1.9, 6.25, 23.04], [4.79, 8.04, 23.34], [5.31, 3.02, 23.43], [3.98, 1.01, 23.48], [5.45, 9.58, 24.37], [2.85, 5.05, 24.36], [1.9, 9.02, 24.87], [0.41, 1.76, 25.38], [3.99, 3.56, 25.34], [2.58, 1.61, 25.04], [2.98, 0.28, 37.75], [1.63, 7.8, 37.48], [2.98, 6.33, 35.7], [2.98, 8.97, 35.45], [1.62, 7.45, 33.63], [1.62, 0.29, 33.27], [2.99, 8.53, 31.54], [1.62, 6.31, 31.19], [1.58, 9.62, 29.37], [2.99, 7.4, 29.12], [1.55, 5.92, 27.31], [1.77, 8.36, 26.82], [4.34, 5.17, 37.75], [2.99, 2.91, 37.48], [4.35, 1.45, 35.7], [4.35, 4.08, 35.45], [2.98, 2.56, 33.63], [2.98, 5.18, 33.27], [4.33, 3.66, 31.48], [2.96, 1.42, 31.19], [3.0, 4.8, 29.38], [4.38, 2.52, 29.03], [2.99, 0.9, 27.63], [2.9, 3.75, 27.12], [0.25, 0.28, 37.75], [4.35, 7.8, 37.48], [0.26, 6.33, 35.7], [0.26, 8.97, 35.45], [4.35, 7.45, 33.63], [4.35, 0.29, 33.27], [0.26, 8.54, 31.54], [4.36, 6.31, 31.23], [4.37, 9.62, 29.51], [0.28, 7.42, 29.13], [4.42, 5.99, 27.36], [4.39, 8.62, 27.13], [1.62, 5.17, 37.75], [0.26, 2.91, 37.48], [1.62, 1.45, 35.7], [1.62, 4.08, 35.45], [0.26, 2.56, 33.63], [0.26, 5.18, 33.27], [1.62, 3.67, 31.49], [0.25, 1.45, 31.21], [0.26, 4.78, 29.33], [1.58, 2.59, 29.08], [0.26, 1.03, 27.34], [0.27, 3.6, 26.78]], "largest_force_eV_per_A": 0.039}, "notes_on_the_results": {"warnings": ["GdScO₃'s bare levels, and so the dipole, are those of its partly filled plane, and may be far from a real surface's. So may the line-up, where the crystals hardly bond."]}, "run_times": ["structure search with the learned potential PET-MAD and D3 (128 atoms): 230 s on 16 vCPUs (Intel Xeon).", "r²SCAN+rVV10 potentials and edges of a bulk crystal in our DFT code (20 atoms): 10 s on 16 vCPUs (AMD EPYC).", "HSE06 band edges of a bulk crystal in our DFT code (20 atoms): 62 s on 60 vCPUs (AMD EPYC).", "r²SCAN+rVV10 relaxation of a slab in our DFT code, 4 runs (80 to 128 atoms): 188 to 4,215 s each on 16 vCPUs (AMD EPYC).", "r²SCAN+rVV10 single point of a slab in our DFT code, 4 runs (80 to 128 atoms): 206 to 3,014 s each on 16 vCPUs (AMD EPYC, Intel Xeon).", "r²SCAN+rVV10 relaxation of a slab in our DFT code, 2 runs (48 atoms): 223 to 304 s each on 16 vCPUs (Intel Xeon).", "r²SCAN+rVV10 single point of a slab in our DFT code (48 atoms): 81 s on 16 vCPUs (Intel Xeon)."]}